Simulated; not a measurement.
{"formula": "CsBa2Cr2H11", "space_group": "I4/mmm", "property": "Bader charges", "method": {"name": "r²SCAN, with Bader's analysis of the density", "program": "our DFT code", "known_error": "In our tests on over 100 crystals, our DFT code's and VASP's mean charges of an element differed by 0.01 e in the median, and by about 0.3 e at most, in perchlorates, where our DFT code's match a calculation with all the electrons."}, "notes": ["A Bader charge is not an oxidation state: in a salt it's usually smaller, and in an alloy it also counts how the atoms share the space.", "Our own script averages the atoms' charges, and gives any maximum of the density on a bond between two like atoms of a non-metal or metalloid to those atoms.", "The remaining notes are on the crystal's structure and ground state.", "r²SCAN can choose the wrong magnetic order, or give one to a crystal that really has none."], "caution": "The crystal's structure or ground state is in some doubt; see the notes after the results.", "structure": {"cell": {"a": 5.934, "c": 14.252}, "sites": [["Cs", "2a", 0, 0, 0], ["Ba", "4d", 0, 0.5, 0.25], ["Cr", "4e", 0, 0, 0.3784], ["H", "2b", 0, 0, 0.5], ["H", "4e", 0, 0, 0.2565], ["H", "16m", 0.2058, 0.2058, 0.3689]], "relaxed_in": "r²SCAN", "starting_structure": "a guess, made by putting other elements into another crystal's structure, and relaxing or resizing it with learned potentials"}, "values": {"mean_charges_e": {"Cs": 0.83, "Ba": 1.49, "Cr": 1.28, "H": -0.58}, "mean_basin_volumes_Å3": {"Cs": 40.1, "Ba": 26.7, "Cr": 11.7, "H": 11.7}}, "ground_state": {"method": "r²SCAN", "program": "our DFT code", "energy_above_hull_meV_per_atom": 0, "magnetic_order": "antiferromagnetic"}, "notes_on_the_results": {"notes": ["The basins leave out 2% of the cell, where the density is under 0.001 electrons per bohr³.", "The remaining notes are on the crystal's structure and ground state.", "Without a U, the gap in r²SCAN of a compound with moments on an open d shell can be several times too narrow."]}, "run_times": {"this_property": ["Our DFT code, r²SCAN single point with Bader charges (16 atoms, 147 k-points, spin-polarised): 60 s on 4 vCPUs (Intel Xeon)."]}}